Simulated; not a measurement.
{"formula": "Rb2LiYSb2", "space_group": "Ibam", "property": "band gap", "method": {"name": "HSE06, without phonons or spin–orbit coupling, but for the values that name the coupling", "program": "dft", "known_error": "In our tests on 150 semiconductors to which it gave 1 to 4 eV, HSE06 missed the measured gap by 0.3 eV on average, and was up to about 1 eV too narrow in ionic ones."}, "notes": ["HSE06's band edges were sought on its k-mesh, at points where the ground state's bands lie at or near their edges, and where its own levels pointed to a narrower gap. So a place that symmetry doesn't fix is usually taken from those bands, and is only rough.", "The change that spin–orbit coupling makes to the gap is from HSE06 made self-consistent with it.", "Coordinates of k are in the reciprocal axes of the conventional cell."], "structure": {"cell": {"a": 7.247, "b": 16.456, "c": 7.374}, "sites": [["Rb", "8j", 0.2187, 0.1779, 0], ["Li", "4a", 0, 0, 0.25], ["Y", "4b", 0.5, 0, 0.25], ["Sb", "8j", 0.2474, 0.4053, 0]], "relaxed_in": "r²SCAN+rVV10", "starting_structure": "a guess, made by putting other elements into another crystal's structure, and relaxing or resizing it with learned potentials"}, "values": {"band_gap_eV": 1.53, "gap_type": "indirect, but nearly direct", "valence_top_at": "near k = (0.48, 0, 0)", "conduction_bottom_at": "near k = (0.58, 0, 0)", "least_direct_gap_eV": 1.55, "least_direct_gap_at": "near k = (0.5, 0, 0)", "band_gap_with_spin_orbit_eV": 1.5, "least_direct_gap_with_spin_orbit_eV": 1.52}, "ground_state": {"method": "r²SCAN+rVV10", "program": "dft", "energy_above_hull_meV_per_atom": 20, "band_gap_eV": 1.26, "band_gap_with_spin_orbit_eV": 1.24, "magnetic_order": "none"}, "notes_on_the_results": {"notes": ["At their nearest, the two edges' k-points lie 0.09 Å⁻¹ apart.", "The remaining notes are on the crystal's structure and ground state.", "The crystal lies 20 meV per atom above another structure of this formula, one from our own calculations in space group P-4m2."]}, "run_times": {"this_property": ["HSE06 single point with band energies, 2 runs (12 atoms): 18 s (9 k-points, bands at 3 k-points) and 37 s (32 k-points, bands at 4 k-points) on 16 vCPUs (Intel Xeon).", "HSE06+SOC single point with band energies (12 atoms, 9 k-points, bands at 3 k-points): 3.3 min on 16 vCPUs (Intel Xeon).", "Together these used 67 vCPU-minutes."]}}